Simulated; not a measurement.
{"property": "segregation of a dopant, solute or vacancy to a planar fault", "host": "Ru", "host_structure": "hcp", "fault": "coherent twin boundary on (1 0 -1 1)", "guest": "Cd on a site of Ru", "series": ["Guests on sites of Ru at the coherent twin boundary on (1 0 -1 1) in hcp Ru"], "definition": "A segregation energy is that of the cell with the guest at a site, less that with it at the reference, 8.4 Å from the fault's middle. A negative one means that the fault binds the guest. The crystal is mirrored across the boundary.", "method": "r²SCAN, with plane waves and PAW, in a fixed periodic cell of 252 sites, in which the faults lie 19 Å apart and the guest 9.7 Å from its images. The learned potential PET-MAD, which knows no charge, relaxed 15 starts, with the guest or its neighbours pushed off each site. r²SCAN relaxed every atom, from each ideal site, keeping each start's symmetry. The plane waves faded out smoothly about a cutoff of 450 eV, with Gaussian smearing of 0.2 eV, and energies are taken to zero width. It was relaxed on 4×3×1 k-points, and its energy is on 7×6×1 (generalised). The DFT code's search for lower electronic states ran on each final structure, on the coarser mesh, and included magnetic ones. PBEsol and RPBE repeated the main sites as single points on r²SCAN's structures, at 360 and 360 eV. The structures were scaled by 0.996 for PBEsol and 1.011 for RPBE, which brings the pure host to that functional's own volume. There is no spin–orbit coupling, and no vibration or temperature. Neighbours are listed out to 3.22 Å, or to 1.22 times the nearest one's distance if that is more.", "known_errors": "These segregation energies haven't been checked against measurements. Wider or longer cells, or denser k-meshes, moved the energies of ten substitutional solutes in nonmagnetic elemental metals by 0.005 eV (5%) on average, and at most by 0.02. Larger cells weren't tried in compounds. A search with three times the starts and no symmetry changed one of 13 cases drawn at random, none of them an interstitial, by over 0.01 eV. That was Ni in TiN, by 0.06, which can leave its site in several directions. A metal's expansion is an estimate, corrected by the finer mesh's stress and a guessed stiffness, and can differ by 0.05 Å from its relaxed structure's.", "segregation_energy_on_the_tighter_site_in_the_fault's_middle_plane_eV": {"r2SCAN": -0.037, "PBEsol": -0.06, "RPBE": -0.024}, "agreement": "The methods agree on the sign. They span 0.036, or 89% of their mean size.", "lowest_site_near_the_fault": {"height_ang": 0.0, "segregation_energy_eV": {"r2SCAN": -0.252, "PBEsol": -0.247, "RPBE": -0.256}}, "sites": [{"height_ang": 0.0, "segregation_energy_eV": {"r2SCAN": -0.037, "PBEsol": -0.06, "RPBE": -0.024}, "r2SCAN": {"without_the_guest": {"neighbours_ang": "2 Ru at 2.526, 4 Ru at 2.610, 2 Ru at 2.617, 1 Ru at 2.623, 2 Ru at 2.704", "bader_charge_e": 0.0}, "neighbours_ang": "2 Ru at 2.625, 5 Ru at 2.687, 2 Ru at 2.704, 2 Ru at 2.730", "move_off_the_site_ang": 0.02, "bader_charge_e": 0.2, "segregation_on_the_coarser_mesh_eV": -0.055}}, {"height_ang": 0.0, "segregation_energy_eV": {"r2SCAN": -0.252, "PBEsol": -0.247, "RPBE": -0.256}, "r2SCAN": {"without_the_guest": {"neighbours_ang": "2 Ru at 2.617, 1 Ru at 2.623, 2 Ru at 2.704, 4 Ru at 2.726, 4 Ru at 2.886", "bader_charge_e": 0.0}, "neighbours_ang": "1 Ru at 2.669, 2 Ru at 2.674, 2 Ru at 2.773, 4 Ru at 2.809, 4 Ru at 2.931", "move_off_the_site_ang": 0.01, "bader_charge_e": 0.29, "segregation_on_the_coarser_mesh_eV": -0.28}}, {"height_ang": -1.89, "segregation_energy_eV": {"r2SCAN": -0.112}, "r2SCAN": {"without_the_guest": {"neighbours_ang": "3 Ru at 2.609, 1 Ru at 2.675, 2 Ru at 2.685, 2 Ru at 2.704, 2 Ru at 2.716, 2 Ru at 2.726", "bader_charge_e": -0.01}, "neighbours_ang": "1 Ru at 2.650, 2 Ru at 2.686, 2 Ru at 2.734, 1 Ru at 2.759, 2 Ru at 2.764, 2 Ru at 2.793, 2 Ru at 2.810", "move_off_the_site_ang": 0.08, "bader_charge_e": 0.25, "segregation_on_the_coarser_mesh_eV": -0.132}}, {"height_ang": -8.07, "segregation_energy_eV": {"r2SCAN": 0.001}, "r2SCAN": {"without_the_guest": {"neighbours_ang": "6 Ru at 2.642, 6 Ru at 2.705", "bader_charge_e": 0.0}, "neighbours_ang": "5 Ru at 2.718, 1 Ru at 2.724, 4 Ru at 2.762, 2 Ru at 2.766", "move_off_the_site_ang": 0.0, "bader_charge_e": 0.25, "segregation_on_the_coarser_mesh_eV": -0.003}}, {"height_ang": -8.41, "role": "the reference", "stands_at_eV": 0.0, "r2SCAN": {"without_the_guest": {"neighbours_ang": "6 Ru at 2.643, 4 Ru at 2.702, 2 Ru at 2.705", "bader_charge_e": 0.0}, "neighbours_ang": "3 Ru at 2.716, 2 Ru at 2.721, 1 Ru at 2.728, 4 Ru at 2.759, 2 Ru at 2.765", "move_off_the_site_ang": 0.0, "bader_charge_e": 0.26}}], "relaxation_volume_at_the_reference_from_the_cell's_pressure_r2SCAN_ang3": 5.0, "clean_fault_r2SCAN": {"energy_mJ_per_m2": 589, "expansion_along_the_normal_ang": 0.06, "volume_for_each_site_ang3": 13.55}, "perfect_crystal_r2SCAN": {"space_group": "P6_3/mmc (194)", "unstrained_cell_to_which_the_indices_refer": {"a_ang": 2.704, "b_ang": 2.704, "c_ang": 4.263, "alpha": 90.0, "beta": 90.0, "gamma": 120.0}, "bulk_modulus_at_fixed_shape_and_sites_GPa": 338}, "structures_r2SCAN": {"about": "The atoms are those nearest the guest, in Å from it, with z along the fault's normal.", "cell_ang": [[0.0, -9.727, 0.0], [9.465, 4.864, 0.0], [0.0, 0.0, 37.078]], "at_a_height_of_0.0_ang": ["Cd 0.000 0.000 0.000", "Ru 0.000 -1.163 -2.353", "Ru 0.000 -1.163 2.353", "Ru 0.000 2.685 0.000", "Ru 1.402 1.194 -1.957", "Ru 1.402 1.194 1.957", "Ru -1.402 1.194 -1.957", "Ru -1.402 1.194 1.957", "Ru 1.364 -2.335 0.000", "Ru -1.364 -2.335 0.000", "Ru 2.730 -0.027 0.000", "Ru -2.730 -0.027 0.000", "Ru 2.696 -1.118 -2.281", "Ru 2.696 -1.118 2.281", "Ru -2.696 -1.118 -2.281", "Ru -2.696 -1.118 2.281", "Ru -2.703 2.589 0.000", "Ru 2.703 2.589 0.000", "Ru 0.000 -3.687 -1.875", "Ru 0.000 -3.687 1.875", "Ru 1.355 0.003 -4.311", "Ru 1.355 0.003 4.311", "Ru -1.355 0.003 -4.311", "Ru -1.355 0.003 4.311", "Ru 0.000 2.261 -3.974", "Ru 0.000 2.261 3.974", "Ru -1.353 3.756 -2.279", "Ru -1.353 3.756 2.279", "Ru 1.353 3.756 -2.279", "Ru 1.353 3.756 2.279"], "at_the_reference": ["Cd 0.000 0.000 0.000", "Ru 1.378 2.312 0.363", "Ru 0.000 -2.696 0.332", "Ru -1.378 2.312 0.363", "Ru -1.377 -1.546 -1.765", "Ru 1.377 -1.546 -1.765", "Ru 0.000 1.170 2.465", "Ru 2.759 0.001 0.003", "Ru -2.759 0.001 0.003", "Ru -1.380 -1.138 2.102", "Ru 1.380 -1.138 2.102", "Ru 1.378 1.144 -2.107", "Ru -1.378 1.144 -2.107", "Ru -2.699 -2.611 0.342", "Ru 2.699 -2.611 0.342", "Ru 0.000 3.362 -1.714", "Ru 2.699 1.123 2.397", "Ru -2.699 1.123 2.397", "Ru 0.000 -0.376 -3.763", "Ru 0.000 -3.737 -2.056", "Ru 0.000 3.740 2.051", "Ru -1.356 -3.746 2.399", "Ru 1.356 -3.746 2.399", "Ru 1.354 0.002 4.455", "Ru -1.354 0.002 4.455", "Ru 4.061 2.254 0.346", "Ru -4.061 2.254 0.346", "Ru -4.062 -1.499 -1.722", "Ru 4.062 -1.499 -1.722", "Ru 2.705 3.387 -1.712"]}, "run_times": ["r²SCAN relaxation of the perfect crystal, in the DFT code (2 atoms): 19 s on 8 vCPUs (AMD EPYC).", "a search of a boundary's structures on the learned potential PET-MAD (36 atoms): 39 s on 16 vCPUs (Intel Xeon).", "r²SCAN relaxation of a fault, with single points of it and of the perfect crystal, in the DFT code (36 atoms): 875 s on 16 vCPUs (AMD EPYC).", "a search of a guest's sites and forms on the learned potential PET-MAD (252 atoms): 60 s on 16 vCPUs (Intel Xeon).", "r²SCAN runs of the wide cell without a guest, in the DFT code, 2 runs (252 atoms): 1,295 to 3,319 s each on 16 vCPUs (AMD EPYC 9755, Intel Xeon).", "r²SCAN relaxation and single point of a guest at one site, in the DFT code, 5 runs (252 atoms): 2,914 to 6,291 s each on 32 vCPUs (AMD EPYC, AMD EPYC 9755, Intel Xeon).", "PBEsol search for the perfect crystal's volume, in the DFT code (2 atoms): 7 s on 8 vCPUs (AMD EPYC).", "PBEsol single points on r²SCAN's structures, in the DFT code, 3 runs (252 atoms): 2,605 to 3,578 s each on 32 vCPUs (AMD EPYC 9755).", "RPBE search for the perfect crystal's volume, in the DFT code (2 atoms): 9 s on 8 vCPUs (AMD EPYC).", "RPBE single points on r²SCAN's structures, in the DFT code, 3 runs (252 atoms): 1,760 to 2,037 s each on 32 vCPUs (AMD EPYC 9755)."]}